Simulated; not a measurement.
{"series": "Selective deposition: each precursor on a layer of HexSH [hexanethiol] on bare Cu(111)", "what_changes": "the precursor", "about": "These values are gathered from the members' own records, and the series may have further members that aren't given here. A pair of members is compared in the methods that have both. The methods disagree on it if two put it in opposite orders, each by more than any stated margin, and it's otherwise too close to tell if one is within that margin. Signs are counted likewise. A percentage is null where the mean size is within the margin. Agreement between methods doesn't show that they're right.", "quantities": [{"quantity": "the whole precursor's adsorption energy on the full layer, in eV", "methods_and_checks": ["Plane-wave PAW DFT on slabs in the DFT code. Learned potentials proposed the structures, r²SCAN+rVV10 converged them, and any other method is a single point on those. Energies have no zero-point terms. Each member has the fastest of its searched reactions, by transition-state theory at 250 °C and 10 Pa, so the sort can change along the series. A product can fall back until its by-product leaves, or until a further step uses it up, which is assumed to take a second. An H atom that splits off an arriving molecule on a metal is assumed not to return. The layer is one packing in a small periodic cell, on an ideal slab, and a missing molecule repeats in every cell. A real layer has a range of gaps, and boundaries and dirt, and can spread aside to make room. A co-reactant can also change it, as by hydrolysing a silane's remaining ligands. So these numbers don't say whether a real film grows. No barrier in a layer has been checked against a measurement. Forty cases on layers were searched again, from another seed and with twice the effort. In r²SCAN+rVV10, 76 bound states moved by 0.06 eV on average (5% of the binding), and three were lower by 0.2 to 0.9 eV. 126 reactions' tops moved by 0.15 eV (13% of their mean distance from the gas's level): 12 were lower by 0.2 to 1.3 eV, and 14 higher by 0.2 to 1.0. So the fastest rate at 250 °C moved over a hundredfold on 17 of 75 faces. Both searches share their potentials and their rules for sites, and can miss the same path. These are calculated steps on ideal slabs, and no forecast of whether or where a film grows, even where the methods agree. A rule that we built on such steps called 22 of 50 published cases of selective deposition rightly (44%), where always saying “no selectivity” gets 25."], "members": [{"member": "HfCl₄ [hafnium tetrachloride]", "r²SCAN+rVV10": -0.3, "rev-vdW-DF2": -0.25, "optB88-vdW": -0.39}]}, {"quantity": "the energy of the fastest reaction's top on the full layer, from the reactants, in eV"}, {"quantity": "the whole precursor's adsorption energy on the layer with one molecule missing, in eV", "methods_and_checks": ["Plane-wave PAW DFT on slabs in the DFT code. Learned potentials proposed the structures, r²SCAN+rVV10 converged them, and any other method is a single point on those. Energies have no zero-point terms. Each member has the fastest of its searched reactions, by transition-state theory at 250 °C and 10 Pa, so the sort can change along the series. A product can fall back until its by-product leaves, or until a further step uses it up, which is assumed to take a second. An H atom that splits off an arriving molecule on a metal is assumed not to return. The layer is one packing in a small periodic cell, on an ideal slab, and a missing molecule repeats in every cell. A real layer has a range of gaps, and boundaries and dirt, and can spread aside to make room. A co-reactant can also change it, as by hydrolysing a silane's remaining ligands. So these numbers don't say whether a real film grows. No barrier in a layer has been checked against a measurement. Forty cases on layers were searched again, from another seed and with twice the effort. In r²SCAN+rVV10, 76 bound states moved by 0.06 eV on average (5% of the binding), and three were lower by 0.2 to 0.9 eV. 126 reactions' tops moved by 0.15 eV (13% of their mean distance from the gas's level): 12 were lower by 0.2 to 1.3 eV, and 14 higher by 0.2 to 1.0. So the fastest rate at 250 °C moved over a hundredfold on 17 of 75 faces. Both searches share their potentials and their rules for sites, and can miss the same path. These are calculated steps on ideal slabs, and no forecast of whether or where a film grows, even where the methods agree. A rule that we built on such steps called 22 of 50 published cases of selective deposition rightly (44%), where always saying “no selectivity” gets 25."], "members": [{"member": "HfCl₄ [hafnium tetrachloride]", "r²SCAN+rVV10": -0.49, "rev-vdW-DF2": -0.43, "optB88-vdW": -0.65}]}, {"quantity": "the energy of the fastest reaction's top on the layer with one molecule missing, from the reactants, in eV"}]}